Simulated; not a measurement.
{"formula": "Y4MgRh3O12", "space_group": "P-1", "property": "Bader charges", "method": {"name": "r²SCAN, with Bader's analysis of the density", "program": "our DFT code", "known_error": "In our tests on over 100 crystals, our DFT code's and VASP's mean charges of an element differed by 0.01 e in the median, and by about 0.3 e at most, in perchlorates, where our DFT code's match a calculation with all the electrons."}, "notes": ["Sites are numbered by element in the order of the structure's list, and are given only where an element's atoms differ by 0.05 e or more.", "A Bader charge is not an oxidation state: in a salt it's usually smaller, and in an alloy it also counts how the atoms share the space.", "Our own script averages the atoms' charges, and gives any maximum of the density on a bond between two like atoms of a non-metal or metalloid to those atoms.", "Electrons between the atoms, as in an electride, count as an atom's unless the density has a maximum there.", "The remaining notes are on the crystal's structure and ground state.", "Without a U, r²SCAN can turn an insulating oxide or halide with moments into a metal.", "r²SCAN can give a metal moments that are too large, or that the real one lacks, and can choose the wrong order."], "caution": "The crystal's structure or ground state is in some doubt; see the notes after the results.", "structure": {"cell": {"a": 5.251, "b": 5.691, "c": 7.605, "alpha": 89.88, "beta": 90.47, "gamma": 90.66}, "sites": [["Y", "2i", 0.0276, 0.4202, 0.7599], ["Y", "2i", 0.4787, 0.9255, 0.7589], ["Mg", "1a", 0, 0, 0], ["Rh", "1b", 0, 0, 0.5], ["Rh", "1e", 0.5, 0.5, 0], ["Rh", "1h", 0.5, 0.5, 0.5], ["O", "2i", 0.1202, 0.9537, 0.2523], ["O", "2i", 0.1854, 0.6914, 0.9473], ["O", "2i", 0.1871, 0.6953, 0.5679], ["O", "2i", 0.3156, 0.1942, 0.5639], ["O", "2i", 0.3182, 0.1922, 0.9441], ["O", "2i", 0.3741, 0.4518, 0.2494]], "relaxed_in": "r²SCAN", "starting_structure": "a guess, made by putting other elements into another crystal's structure, and relaxing or resizing it with learned potentials"}, "values": {"mean_charges_e": {"Y": 2.24, "Mg": 1.75, "Rh": 1.4, "O": -1.24}, "charges_of_unlike_sites_e": {"O1": -1.32, "O2": -1.33, "O3": -1.17, "O4": -1.15, "O5": -1.34, "O6": -1.15}, "mean_basin_volumes_Å3": {"Y": 11.9, "Mg": 4.3, "Rh": 11.3, "O": 11.8}}, "ground_state": {"method": "r²SCAN", "program": "our DFT code", "energy_above_hull_meV_per_atom": 10, "magnetic_order": "ferromagnetic", "kind_of_order_is_decided_in_this_method": false}, "notes_on_the_results": {"notes": ["The remaining notes are on the crystal's structure and ground state.", "The magnetic order is undecided, since the lowest states are too close to rank with confidence.", "The ground state's Fermi level lies about 0.2 eV below a gap of about 0.9 eV, with 1 hole between them for every 20 atoms."]}, "run_times": {"this_property": ["Our DFT code, r²SCAN single point with Bader charges (20 atoms, 400 k-points, spin-polarised): 1.9 min on 16 vCPUs (AMD EPYC)."]}}